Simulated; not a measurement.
{"formula": "Sr2CmOsO6", "space_group": "P2_1/c", "property": "effective masses", "method": {"name": "r²SCAN without spin–orbit coupling or phonons, as the bare bands' conductivity masses, averaged over each edge's carriers at 300 K", "program": "The DFT code and BoltzTraP2 26.3.1", "known_error": "We have no test on magnets or on f bands, whose masses depend strongly on the functional."}, "notes": ["A carrier's mass is the harmonic mean over directions.", "The distance to the next band is the least at one k-point, among the states within 0.1 eV of the edge.", "A density-of-states mass is that of one band with both spins which would hold as many carriers.", "The moments are held in their order, which a real crystal may have lost at 300 K. Another order, even of nearly the same energy, can halve or double a heavy mass.", "In reality an actinide's 5f bands are much changed by spin–orbit coupling and by correlation, which are left out, so the figures for any edge that is made of them are only a rough guide.", "Coordinates of k are in the reciprocal axes of the conventional cell.", "The remaining notes are on the crystal's structure and ground state.", "Nearly all the compounds of Cm from which the hull is built are copies of like elements' compounds, so a missing competing phase is likelier than usual.", "The magnetic orders were compared without spin–orbit coupling, which is strong on Os, and can change which is lowest.", "r²SCAN can choose the wrong magnetic order, or give one to a crystal that really has none."], "caution": "Some of these results are doubtful; see the notes after them.", "structure": {"cell": {"a": 5.826, "b": 5.917, "c": 10.085, "beta": 124.8}, "sites": [["Sr", "4e", 0.2612, 0.0415, 0.7507], ["Cm", "2a", 0, 0, 0], ["Os", "2d", 0.5, 0, 0.5], ["O", "4e", 0.1867, 0.0247, 0.2704], ["O", "4e", 0.2728, 0.692, 0.0431], ["O", "4e", 0.3583, 0.2285, 0.0459]], "relaxed_in": "r²SCAN", "starting_structure": "a guess, made by putting other elements into another crystal's structure, with its cell estimated from like compounds, by learned potentials and a fit to DFT's volumes"}, "values": {"electron_mass_mₑ": 0.63, "electron_masses_by_direction_mₑ": {"along b": 0.49, "at 7° from a": 0.57, "at 7° from the normal to the ab plane": 1.0}, "electron_density_of_states_mass_mₑ": 0.48, "effective_density_of_conduction_states_at_300_K_per_cm3": 8.4e+18, "conduction_bottom_at": "Γ", "distance_to_the_next_conduction_band_of_its_spin_eV": 0.0, "distance_to_the_conduction_bottom_of_the_other_spin_eV": 2.5, "hole_mass_mₑ": 2.6, "hole_masses_by_direction_mₑ": {"along b": 2.4, "at 11° from the normal to the ab plane": 2.5, "at 11° from a": 3.0}, "hole_density_of_states_mass_mₑ": 3.0, "effective_density_of_valence_states_at_300_K_per_cm3": 1.3e+20, "valence_top_at": "zone-boundary point k = (0.5, 0.5, −0.5)", "distance_to_the_next_valence_band_of_its_spin_eV": 0.0, "distance_to_the_valence_top_of_the_other_spin_eV": 0.44}, "ground_state": {"method": "r²SCAN", "program": "dft", "energy_above_hull_meV_per_atom": 0, "magnetic_order": "ferrimagnetic"}, "notes_on_the_results": {"notes": ["Two bands of one spin meet at the valence top, to within 5 meV.", "The gap of these bands, 0.76 eV, is well under HSE06's, 1.94, so their edges may be other states than the real ones, or have other shapes.", "The remaining notes are on the crystal's structure and ground state.", "Without a U, the gap in r²SCAN of a compound with moments on an open d shell can be several times too narrow."]}, "run_times": {"this_property": ["r²SCAN single point with band energies, 6 runs (20 atoms, 140 k-points, spin-polarised): from 78 s (bands at 63 k-points) to 3.3 min (bands at 320 k-points) on 16 vCPUs (Intel Xeon), summing to 15 min.", "BoltzTraP2, band interpolation and Boltzmann transport (20 atoms, 13 bands, 706 irreducible k-points): 32 s on 4 vCPUs (Intel Xeon).", "Together these used 4.0 vCPU-hours."]}}